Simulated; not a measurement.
{"property": "how strain changes a point defect's energies", "host": "zinc-blende GaAs", "formula": "GaAs", "defect": "Os on a site of Ga", "symbol": "Os_Ga", "method": "Plane-wave PAW DFT, in a supercell of 256 sites with one k-point away from Γ, Gaussian smearing of 0.01 eV and no symmetry, at 0 K and without vibrations, dispersion or spin–orbit coupling. Each charge starts from its own lowest site, structure and spin, which a search of many sites, rebonded shapes and random moves had found in r²SCAN and HSE06, without strain. Other low shapes or spins were tried again here, and any that came lower was taken. HSE06 relaxed the atoms to 0.005 eV/Å without strain, and to 0.01 at each strain of the series. DD-r²SCAN and r²SCAN each moved the atoms again, without strain. Each method has its own lattice and elastic constants, and its cutoff's middle is 390 eV in HSE06, 570 eV in DD-r²SCAN and 570 eV in r²SCAN. DD-r²SCAN is a dielectric-dependent global hybrid on r²SCAN, whose 8.6% of exact exchange is the inverse of r²SCAN's optical permittivity. G₀W₀ gives only the slope of the host's gap, on r²SCAN's orbitals and lattice and among 6×6×6 k-points, and warned that its gap or screening isn't converged. Each relaxed cell was searched for lower electronic states, with an open shell's net spin held. A strained one starts from the unstrained structure and magnetic order, so another form may come lower under strain. Dipoles come from the stress less the perfect supercell's, averaged over the defect's own symmetry. Charged formation energies have Kumagai and Oba's correction, with r²SCAN's static permittivity and its slope in the strain. Their dipoles take the band edge's own slope, in place of the program's estimated offset.", "known_error": "Against measurements, and as a share of their mean size, HSE06 missed the volumes of 12 dopants in Si, Ge, GaAs and diamond by 20% on average, the pressure shifts of 16 levels in Si, Ge, GaAs and InP by 19%, and the traceless dipoles of 6 defects in Si and diamond by 26%, with every clear sign right. Most of those levels' shifts are largely the band's own. No other host was checked, and so no oxide or nitride.", "definitions": "Strain and stress are positive in tension. The conventional cell's a lies along x and its b in the plane of x and y, and tensors are listed as xx, yy, zz, yz, xz and xy. The elastic dipole is minus the formation energy's slope in the strain, with the atoms' chemical potentials fixed. The relaxation volume is that energy's slope in the pressure, where 1 Å³ is 6.24 meV/GPa. It's the crystal's change of volume at a fixed number of sites. An atom's listed neighbours are only its nearest, and may leave out bonds that are over about a tenth longer. A charged defect's values depend on where its electrons go, and have the Fermi level tied to the valence band's top unless they name the conduction band. Where a strain splits either edge, dipoles and slopes take its mean, while the series takes the highest valence state and the lowest conduction one. Under biaxial strain the crystal is a film on the named plane with a free face, and under uniaxial stress a bar along the named direction with free sides, both by linear elasticity. Slopes are for the printed orientation under each equivalent plane or direction. The series takes at each sign the one that lowers the energy most, as if the defect could turn. Each charge is oriented and turned by itself, so the difference of two charges' printed slopes needn't be a level's.", "notes": ["At the charge -1: Another spin lay close in the search, so the spin is uncertain.", "At a biaxial strain of +1% in HSE06, the charge -1 may have changed its form, as its energy is 26 meV lower than the stresses account for."], "host_crystal": {"space_group": "F-43m", "a_b_c_Å": {"HSE06": [5.684, 5.684, 5.684], "DD-r²SCAN": [5.658, 5.658, 5.658], "r²SCAN": [5.668, 5.668, 5.668]}, "volume_per_atom_Å3": {"HSE06": 22.95, "DD-r²SCAN": 22.64, "r²SCAN": 22.76}, "bulk_modulus_GPa": {"HSE06": 72, "DD-r²SCAN": 75, "r²SCAN": 72}, "elastic_constants_in_HSE06_GPa": {"C11": 117, "C12": 50, "C44": 60}, "band_gap_eV": {"HSE06": 1.28, "DD-r²SCAN": 1.4, "r²SCAN": 0.96}, "gap_under_pressure_meV_per_GPa": {"HSE06": 117.0, "DD-r²SCAN": 113.3, "r²SCAN": 110.7, "G₀W₀": 123.9}, "dipole_to_add_per_unit_charge_for_the_conduction_band_in_HSE06_eV": [8.4, 8.4, 8.4, 0.0, 0.0, 0.0]}, "states": [{"charge": 1, "net_spin_μB": 0, "structure_in_HSE06": {"point_group_within_0.04_Å": "-43m", "in_words": "One Os has 4 As at 2.37 Å, and lies on a site of Ga, which in the perfect crystal has 4 neighbours at a mean 2.46 Å.", "nearest_atoms_Å": ["Os 0.00 0.00 0.00", "As -1.37 -1.37 -1.37", "As 1.37 1.37 -1.37", "As 1.37 -1.37 1.37", "As -1.37 1.37 1.37"]}, "Bader_charges_and_volumes_in_HSE06": "Os -0.01 e and 24.0 Å³; the perfect host's As -0.82 e and 29.4 Å³; the perfect host's Ga +0.82 e and 16.5 Å³", "elastic_dipole_eV": {"HSE06": [-0.8, -0.8, -0.8, 0.0, 0.0, 0.0], "DD-r²SCAN": [-0.6, -0.6, -0.6, 0.0, 0.0, 0.0], "r²SCAN": [-0.5, -0.5, -0.5, 0.0, 0.0, 0.0]}, "relaxation_volume_Å3": {"HSE06": -1.9, "DD-r²SCAN": -1.2, "r²SCAN": -1.2}, "relaxation_volume_with_the_Fermi_level_at_the_conduction_band_Å3": {"HSE06": 16.9, "DD-r²SCAN": 16.9, "r²SCAN": 16.6}, "slopes_of_the_formation_energy": {"meV_per_%_of_biaxial_strain": {"(0 0 1), (0 1 0), (1 0 0)": {"HSE06": 10, "DD-r²SCAN": 7, "r²SCAN": 6}}, "meV_per_%_of_strain_under_uniaxial_stress": {"[1 1 0], [1 -1 0], [1 0 -1], [0 1 1], [0 1 -1], [1 0 1]": {"HSE06": 5, "DD-r²SCAN": 3, "r²SCAN": 3}}}}, {"charge": 0, "net_spin_μB": 1, "structure_in_HSE06": {"point_group_within_0.04_Å": "mm2", "in_words": "One Os has 4 As at 2.38 to 2.39 Å, and lies on a site of Ga, which in the perfect crystal has 4 neighbours at a mean 2.46 Å. The largest moments, in μB, are 0.52 on Os.", "nearest_atoms_Å": ["Os 0.00 0.00 0.00", "As 1.34 1.44 -1.34", "As -1.34 1.44 1.34", "As -1.45 -1.24 -1.45", "As 1.45 -1.24 1.45"]}, "Bader_charges_and_volumes_in_HSE06": "Os -0.02 e and 24.3 Å³", "elastic_dipole_eV": {"HSE06": [-0.4, -3.1, -0.4, 0.0, 2.9, 0.0], "DD-r²SCAN": [-0.1, -2.9, -0.1, 0.0, 3.0, 0.0], "r²SCAN": [0.0, -2.6, 0.0, 0.0, 2.9, 0.0]}, "relaxation_volume_Å3": {"HSE06": -2.8, "DD-r²SCAN": -2.1, "r²SCAN": -2.0}, "slopes_of_the_formation_energy": {"meV_per_%_of_biaxial_strain": {"(0 0 1), (1 0 0)": {"HSE06": 32, "DD-r²SCAN": 29, "r²SCAN": 26}, "(0 1 0)": {"HSE06": -19, "DD-r²SCAN": -23, "r²SCAN": -22}}, "meV_per_%_of_strain_under_uniaxial_stress": {"[1 1 0], [1 -1 0], [0 1 1], [0 1 -1]": {"HSE06": 16, "DD-r²SCAN": 14, "r²SCAN": 13}, "[1 0 -1]": {"HSE06": 21, "DD-r²SCAN": 19, "r²SCAN": 18}, "[1 0 1]": {"HSE06": -39, "DD-r²SCAN": -42, "r²SCAN": -40}}}}, {"charge": -1, "net_spin_μB": 2, "structure_in_HSE06": {"point_group_within_0.04_Å": "3m", "in_words": "One Os has 4 As at 2.38 to 2.40 Å, and lies on a site of Ga, which in the perfect crystal has 4 neighbours at a mean 2.46 Å. The largest moments, in μB, are 1.06 on Os.", "nearest_atoms_Å": ["Os 0.00 0.00 0.00", "As 1.37 -1.37 1.37", "As -1.33 1.33 1.49", "As -1.33 -1.49 -1.33", "As 1.49 1.33 -1.33"]}, "Bader_charges_and_volumes_in_HSE06": "Os -0.06 e and 24.9 Å³", "elastic_dipole_eV": {"HSE06": [-0.7, -0.7, -0.7, 1.9, -1.9, 1.9], "DD-r²SCAN": [-0.4, -0.4, -0.4, 2.0, -2.0, 2.0], "r²SCAN": [-0.3, -0.3, -0.3, 1.9, -1.9, 1.9]}, "relaxation_volume_Å3": {"HSE06": -1.5, "DD-r²SCAN": -0.9, "r²SCAN": -0.6}, "relaxation_volume_with_the_Fermi_level_at_the_conduction_band_Å3": {"HSE06": -20.2, "DD-r²SCAN": -19.1, "r²SCAN": -18.4}, "slopes_of_the_formation_energy": {"meV_per_%_of_biaxial_strain": {"(0 0 1), (0 1 0), (1 0 0)": {"HSE06": 8, "DD-r²SCAN": 5, "r²SCAN": 3}}, "meV_per_%_of_strain_under_uniaxial_stress": {"[1 1 0], [1 0 -1], [0 1 1]": {"HSE06": -16, "DD-r²SCAN": -18, "r²SCAN": -17}, "[1 -1 0], [0 1 -1], [1 0 1]": {"HSE06": 23, "DD-r²SCAN": 22, "r²SCAN": 21}}}}], "levels": [{"transition": "(+1/0)", "above_the_valence_band_eV": {"HSE06": 0.82, "DD-r²SCAN": 0.83, "r²SCAN": 0.69}, "growth_of_its_distance_from_the_valence_band_meV_per_GPa": {"HSE06": -6, "DD-r²SCAN": -6, "r²SCAN": -5}, "growth_of_its_distance_from_the_conduction_band_meV_per_GPa": {"HSE06": 123, "DD-r²SCAN": 119, "r²SCAN": 116}}, {"transition": "(0/-1)", "notes": ["In r²SCAN it lies outside the gap."], "above_the_valence_band_eV": {"HSE06": 1.21, "DD-r²SCAN": 1.22, "r²SCAN": 1.04}, "growth_of_its_distance_from_the_valence_band_meV_per_GPa": {"HSE06": 8, "DD-r²SCAN": 8, "r²SCAN": 8}, "growth_of_its_distance_from_the_conduction_band_meV_per_GPa": {"HSE06": 109, "DD-r²SCAN": 106, "r²SCAN": 102}}], "agreement_of_the_methods": "Each of the defect's volumes and slopes has 3 methods. Of the 17 that aren't close to zero, they agree on every sign, and their range is a median 12% of the largest size. They agree on the order of the charges' volumes.", "series_in_HSE06": {"hydrostatic_pressure": {"volume_change_%": [-1.5, 0.0, 1.5], "pressure_GPa": [1.12, 0.0, -1.04], "band_gap_eV": [1.413, 1.285, 1.158], "charge_+1": {"change_in_formation_energy_meV": [-13, 0, 14], "the_same_at_the_conduction_band_meV": [116, 0, -113], "mean_distance_from_Os_to_its_4_nearest_As_Å": [2.368, 2.374, 2.381]}, "charge_0": {"change_in_formation_energy_meV": [-19, 0, 19], "mean_distance_from_Os_to_its_4_nearest_As_Å": [2.38, 2.387, 2.393]}, "charge_-1": {"change_in_formation_energy_meV": [-10, 0, 9], "mean_distance_from_Os_to_its_4_nearest_As_Å": [2.388, 2.395, 2.402]}, "(+1/0)_above_the_valence_band_eV": [0.812, 0.818, 0.824], "(0/-1)_above_the_valence_band_eV": [1.22, 1.21, 1.2], "notes": ["At +1.5%, (0/-1) lies in the conduction band, so the charge -1 isn't stable in the gap there, though the supercell holds it."]}, "biaxial_strain_on_(0 0 1)_unless_another_is_named": {"strain_%": [-2.0, -1.0, 0.0, 1.0, 2.0], "stress_GPa": [-2.67, -1.29, 0.0, 1.2, 2.32], "volume_change_per_unit_strain": 1.15, "band_gap_eV": [1.392, 1.342, 1.285, 1.114, 0.947], "rise_of_the_valence_top_beyond_its_mean_slope_meV": [82, 39, 0, 72, 141], "what_spin–orbit_coupling_would_add_to_that_rise_meV": [1, 1, 0, -29, -48], "charge_+1": {"change_in_formation_energy_meV": [56, 28, 0, 80, 155], "the_same_at_the_conduction_band_meV": [164, 85, 0, -90, -182], "mean_distance_from_Os_to_its_4_nearest_As_Å": [2.365, 2.37, 2.374, 2.379, 2.384]}, "charge_0": {"plane": ["(0 0 1)", "(0 0 1)", null, "(0 1 0)", "(0 1 0)"], "change_in_formation_energy_meV": [-114, -44, 0, -19, -38], "mean_distance_from_Os_to_its_4_nearest_As_Å": [2.377, 2.382, 2.387, 2.392, 2.397]}, "charge_-1": {"change_in_formation_energy_meV": [-148, -62, 0, -122, -246], "mean_distance_from_Os_to_its_4_nearest_As_Å": [2.385, 2.39, 2.395, 2.402, 2.408]}, "(+1/0)_above_the_valence_band_eV": [0.648, 0.746, 0.818, 0.719, 0.625], "(0/-1)_above_the_valence_band_eV": [1.176, 1.192, 1.21, 1.108, 1.002], "notes": ["At +2%, (0/-1) lies in the conduction band, so the charge -1 isn't stable in the gap there, though the supercell holds it."]}, "uniaxial_stress_along_[1 1 0]_unless_another_is_named": {"strain_%": [-1.0, 0.0, 1.0], "stress_GPa": [-1.25, 0.0, 1.19], "volume_change_per_unit_strain": 0.56, "band_gap_eV": [1.27, 1.285, 1.2], "rise_of_the_valence_top_beyond_its_mean_slope_meV": [59, 0, 34], "what_spin–orbit_coupling_would_add_to_that_rise_meV": [-24, 0, -7], "charge_+1": {"change_in_formation_energy_meV": [54, 0, 38], "the_same_at_the_conduction_band_meV": [39, 0, -46], "mean_distance_from_Os_to_its_4_nearest_As_Å": [2.372, 2.374, 2.377]}, "charge_0": {"direction": ["[1 0 -1]", null, "[1 0 1]"], "change_in_formation_energy_meV": [-22, 0, -39], "mean_distance_from_Os_to_its_4_nearest_As_Å": [2.384, 2.387, 2.39]}, "charge_-1": {"direction": ["[1 -1 0]", null, "[1 1 0]"], "change_in_formation_energy_meV": [-94, 0, -52], "mean_distance_from_Os_to_its_4_nearest_As_Å": [2.392, 2.395, 2.398]}, "(+1/0)_above_the_valence_band_eV": [0.743, 0.818, 0.741], "(0/-1)_above_the_valence_band_eV": [1.138, 1.21, 1.198]}}, "run_times": ["HSE06 relaxation and search for lower states of the perfect supercell, in the DFT code (256 atoms): 90 s on one H200.", "HSE06 relaxation and search for lower states, in the DFT code, 4 runs (256 atoms): 121 to 212 s each on one H100.", "HSE06 relaxations and searches for lower states under strain of the perfect supercell, in the DFT code, 7 runs (256 atoms): 164 to 315 s each on one H200.", "HSE06 relaxations and searches for lower states under strain, in the DFT code, 3 runs (256 atoms): 805 to 1,149 s each on one H100.", "r²SCAN relaxation and search for lower states of the perfect supercell, in the DFT code (256 atoms): 332 s on 32 vCPUs (AMD EPYC).", "r²SCAN relaxation, in the DFT code, 2 runs (256 atoms): 283 to 758 s each on 32 vCPUs (AMD EPYC 9755).", "HSE06 relaxation, in the DFT code, 2 runs (256 atoms): 30 to 58 s each on one H100.", "DD-r²SCAN relaxation and search for lower states of the perfect supercell, in the DFT code (256 atoms): 180 s on one H100.", "DD-r²SCAN relaxation and search for lower states, in the DFT code, 3 runs (256 atoms): 205 to 262 s each on one H100.", "r²SCAN relaxation and search for lower states, in the DFT code, 3 runs (256 atoms): 1,299 to 1,536 s each on 32 vCPUs (AMD EPYC 9755, Intel Xeon 6975P-C)."]}